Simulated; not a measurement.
{"property": "energy of a planar fault", "host": "Al3Sc", "host_structure": "L1₂", "fault": "coherent twin boundary on (1 1 1)", "series": ["The coherent twin boundary on (1 1 1) in L1₂ crystals", "Planar faults in L1₂ Al3Sc"], "definition": "The energy is the excess over the perfect crystal, for each unit of the fault's area. The crystal is mirrored across the boundary.", "method": "r²SCAN, with plane waves and PAW, in a periodic cell of 56 atoms with no vacuum, and two boundaries in its 33 Å. The learned potential PET-MAD relaxed 4 shaken starts, and 4 in cells doubled in the plane. r²SCAN relaxed the ideal structure, the potential's lowest and a shake of the best, with the atoms and the cell's third vector free. No atom was added or removed. The plane waves faded out smoothly about a cutoff of 330 eV, with Gaussian smearing of 0.2 eV, and energies are taken to zero width. It was relaxed on 7×7×2 k-points, and its energy is on 14×14×3. The DFT code's search for lower electronic states ran on each final structure, on the coarser mesh, and included magnetic ones. PBEsol, RPBE and LDA repeated it as single points on r²SCAN's structures, at 300, 300 and 300 eV. The structures were scaled by 0.996 for PBEsol, 1.013 for RPBE and 0.987 for LDA, which brings the pure host to that functional's own volume. There is no spin–orbit coupling, and no vibration or temperature. Neighbours are listed out to 3.53 Å, or to 1.22 times the nearest one's distance if that is more.", "known_errors": "Boundaries of this sort haven't been checked against measurements. Cells half as long again moved 14 faults' energies by 1.2 mJ/m² (0.5%) on average, and at most by 9 (2.5%). A search with about three times the starts changed none of 19 boundaries drawn at random. A metal's expansion is an estimate, corrected by the finer mesh's stress and a guessed stiffness, and can differ by 0.05 Å from its relaxed structure's.", "fault_energy_mJ_per_m2": {"r2SCAN": 72.7, "PBEsol": 80.2, "RPBE": 64.5, "LDA": 90.4}, "agreement": "The methods agree on the sign. They span 25.9, or 34% of their mean size.", "at_the_fault_r2SCAN": {"energy_for_each_cell_of_the_plane_meV": 131.3, "area_of_that_cell_ang2": 28.93, "on_the_coarser_mesh_mJ_per_m2": 68.7, "expansion_along_the_normal_ang": -0.05, "nearest_inequivalent_atoms": [{"element": "Al", "height_ang": -4.7, "neighbours_ang": "4 Al at 2.887, 4 Al at 2.890, 3 Sc at 2.891, 1 Sc at 2.898", "bader_charge_e": -0.42}, {"element": "Sc", "height_ang": -4.69, "neighbours_ang": "3 Al at 2.878, 6 Al at 2.890, 3 Al at 2.896", "bader_charge_e": 1.26}, {"element": "Al", "height_ang": -2.34, "neighbours_ang": "2 Al at 2.855, 2 Sc at 2.878, 2 Al at 2.885, 4 Al at 2.890, 2 Sc at 2.890", "bader_charge_e": -0.38}, {"element": "Sc", "height_ang": -2.33, "neighbours_ang": "6 Al at 2.890, 3 Al at 2.898, 3 Al at 2.914", "bader_charge_e": 1.26}, {"element": "Al", "height_ang": 0.0, "neighbours_ang": "2 Al at 2.747, 4 Al at 2.855, 2 Sc at 2.891, 2 Sc at 2.914, 2 Al at 3.032", "bader_charge_e": -0.5}, {"element": "Sc", "height_ang": 0.0, "neighbours_ang": "6 Al at 2.878, 6 Al at 2.891", "bader_charge_e": 1.27}]}, "starts_on_the_coarser_mesh_r2SCAN": [{"start": "the ideal structure", "atoms": 56, "energy_mJ_per_m2": 68.7, "sideways_move_from_the_ideal_ang": 0.0, "ended": "as the one given"}, {"start": "the potential's lowest", "atoms": 56, "energy_mJ_per_m2": 68.7, "sideways_move_from_the_ideal_ang": 0.0}, {"start": "a shake of the best", "atoms": 56, "energy_mJ_per_m2": 68.7, "sideways_move_from_the_ideal_ang": 0.0}], "perfect_crystal_r2SCAN": {"space_group": "Pm-3m (221)", "unstrained_cell_to_which_the_indices_refer": {"a_ang": 4.087, "b_ang": 4.087, "c_ang": 4.087, "alpha": 90.0, "beta": 90.0, "gamma": 90.0}, "bulk_modulus_at_fixed_shape_and_sites_GPa": 94, "atoms": [{"element": "Al", "neighbours_ang": "8 Al at 2.890, 4 Sc at 2.890", "bader_charge_e": -0.42}, {"element": "Sc", "neighbours_ang": "12 Al at 2.890", "bader_charge_e": 1.26}]}, "structure_r2SCAN": {"space_group": "P6_3/mmc (194)", "cell_ang": [[5.779, 0.0, 0.0], [2.89, 5.005, 0.0], [0.0, 0.0, 32.951]], "atoms_ang": ["Sc 2.890 1.668 1.230", "Al 7.225 4.171 1.234", "Al 5.779 1.668 1.234", "Al 4.334 4.171 1.234", "Sc 0.000 0.000 3.602", "Al 4.334 2.502 3.594", "Al 2.890 0.000 3.594", "Al 1.445 2.502 3.594", "Sc 5.779 3.337 5.962", "Al 1.445 0.834 5.947", "Al 2.890 3.337 5.947", "Al 4.335 0.834 5.947", "Al 4.263 4.212 8.292", "Al 5.779 1.586 8.292", "Al 7.296 4.212 8.292", "Sc 2.890 1.668 8.292", "Al 4.335 0.834 10.636", "Al 2.890 3.337 10.636", "Al 1.445 0.834 10.636", "Sc 5.779 3.337 10.621", "Al 1.445 2.502 12.990", "Al 2.890 0.000 12.990", "Al 4.334 2.502 12.990", "Sc 0.000 0.000 12.981", "Al 4.334 4.171 15.349", "Al 5.779 1.668 15.349", "Al 7.225 4.171 15.349", "Sc 2.890 1.668 15.353", "Al 4.335 0.834 17.709", "Al 2.890 3.337 17.709", "Al 1.444 0.834 17.709", "Sc 5.779 3.337 17.706", "Al 1.445 2.503 20.069", "Al 2.890 0.000 20.069", "Al 4.335 2.503 20.069", "Sc 0.000 0.000 20.077", "Al 4.335 4.171 22.422", "Al 5.779 1.668 22.422", "Al 7.224 4.171 22.422", "Sc 2.890 1.668 22.438", "Al 4.406 0.793 24.767", "Al 2.890 3.419 24.767", "Al 1.374 0.793 24.767", "Sc 5.779 3.337 24.767", "Sc 2.890 1.668 27.096", "Al 7.224 4.171 27.112", "Al 5.779 1.668 27.112", "Al 4.335 4.171 27.112", "Sc 0.000 0.000 29.457", "Al 4.335 2.503 29.465", "Al 2.890 0.000 29.465", "Al 1.445 2.503 29.465", "Sc 5.779 3.337 31.828", "Al 1.444 0.834 31.825", "Al 2.890 3.337 31.825", "Al 4.335 0.834 31.825"]}, "run_times": ["r²SCAN relaxation of the perfect crystal, in the DFT code (4 atoms): 14 s on 8 vCPUs (AMD EPYC).", "a search of a boundary's structures on the learned potential PET-MAD (56 atoms): 54 s on 16 vCPUs (AMD EPYC).", "r²SCAN relaxation of a fault, with single points of it and of the perfect crystal, in the DFT code (56 atoms): 358 s on 16 vCPUs (AMD EPYC).", "PBEsol search for the perfect crystal's volume, in the DFT code (4 atoms): 5 s on 8 vCPUs (AMD EPYC).", "PBEsol single points on r²SCAN's structures, in the DFT code (56 atoms): 94 s on 16 vCPUs (AMD EPYC).", "RPBE search for the perfect crystal's volume, in the DFT code (4 atoms): 6 s on 8 vCPUs (AMD EPYC).", "RPBE single points on r²SCAN's structures, in the DFT code (56 atoms): 137 s on 16 vCPUs (AMD EPYC).", "LDA search for the perfect crystal's volume, in the DFT code (4 atoms): 5 s on 8 vCPUs (AMD EPYC).", "LDA single points on r²SCAN's structures, in the DFT code (56 atoms): 72 s on 16 vCPUs (AMD EPYC)."]}